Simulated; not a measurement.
{"property": "binding of a point defect to a dislocation", "host": "W", "host_structure": "bcc", "dislocation": "1/2⟨111⟩ edge dislocation", "burgers_vector": "1/2⟨111⟩, 2.73 Å long", "line": "⟨112⟩", "glide_plane": "{110}", "defect": "Rh in place of W", "series": ["Substitutes for W, and its vacancy, at the 1/2⟨111⟩ edge dislocation in W, by defect", "Rh in place of W at the dislocations of W, by dislocation", "Substitutional Rh at the 1/2⟨111⟩ edge dislocation in bcc elements, by host"], "definition": "The defect's energy in the perfect crystal less that at its best place found at the core, each over the same cell without it, so that a positive value means attraction. The defect is defined by the atoms added and removed, and may take any shape.", "cell": "A periodic cell of 609 atoms, 7.7 Å long along the line, has two straight dislocations of opposite sign. Each lies 24 Å from the nearest other, and the cell was strained to cancel its mean normal stresses across the line, which leaves shear stresses of up to 0.2 GPa. One dislocation takes the defect.", "method": "Plane-wave PAW DFT in our DFT code, at 0 K, with no vibrations or spin–orbit coupling. Every run has a cutoff of 330 eV (the middle of its fade, and below the program's default for many elements), with our DFT code's larger frozen core for W, and Gaussian smearing of 0.25 eV. PBEsol relaxed the structures, at its own lattice. The values in r²SCAN and RPBE are single points on those, scaled to each one's own volume. Each supercell's energy follows our DFT code's search for lower electronic states, magnetic ones included. The reference is a perfect supercell of 216 atoms with the same length along the line. Forces are under 0.02 eV/Å, with the atoms over 11 Å across the line from the defect held, on a 1×1×2 k-mesh that is shifted by a quarter step. Half-shifted meshes of 2×2×8 and 3×3×8 in the two cells, run from the same moments with no new search, change PBEsol's binding by +0.03 eV, which is added to each method's value. They also decide between places within 0.08 eV.", "search": "At the core the learned potential PET-MAD made 48 relaxations, from unlike sites and from random leaps. DFT relaxed 6 structures: the lowest of those and some sites picked for their strain or bonding. The perfect crystal was searched likewise, with 1 in DFT.", "known_errors": "This kind of calculation narrowly missed its check against measurements. r²SCAN gave 9 of 13 bindings within a factor of 1.5 (median error 18%), while H in Al, N in Fe, O in Ta and Ag in Al were 36 to 70% too weak. Differences between like cases had 13 of 16 signs right, but a median error of 53%, where 50% was allowed. That covers only the hosts Al, Fe, Ni, Cu, Ag, Ta and W. In a test with embedded-atom potentials, this cell bound a vacancy 6% more strongly in W and 2% more strongly in Fe than a cell over twice as wide. In 5 DFT repeats, a line at least half as long again changed the binding by 0.015 eV (3%) on average. In 11 random cases, a search twice as wide and from another seed changed none by over 0.03 eV (3%). On nine bindings in Al, Cu, Mo and W, eight of them in smaller cells, r²SCAN in VASP differed by 0.012 eV (2%) on average, and by at most 0.035 eV (9%). On 27 in Al, Nb and Ta it differed by 0.029 eV (4%) on average, and most for Fe, whose moments differed too: by 0.12 eV (14%) in Ta, and by 0.23 eV in Nb, where our DFT code found no binding. In 58 tests of r²SCAN, PBEsol and RPBE on small cells, these settings gave forces within 0.5% of those at 600 eV with the default cores.", "binding_energy_eV": {"PBEsol": 1.48, "r²SCAN": 1.63, "RPBE": 1.42}, "agreement": "All find attraction. They span 0.21 eV, or 14% of their mean size.", "by_place": {"about": "PBEsol's binding at each unlike place that it relaxed, on the relaxations' mesh, plus the finer meshes' change of the best place's binding. So the other rows can be 0.1 eV off.", "columns": ["x from the core's middle (Å)", "y", "the clean site's volume (% over the crystal's)", "nearest atoms", "binding (eV)"], "rows": [[-0.2, -0.7, -2.8, "12 W at 2.48–3.02 Å", 1.48], [0.7, -0.7, -3.0, "12 W at 2.48–3.03 Å", 1.44], [-1.1, -0.7, -2.9, "12 W at 2.48–3.04 Å", 1.38], [0.3, 1.8, 16.7, "10 W at 2.64–3.24 Å", 0.91], [-0.2, -2.9, -5.0, "14 W at 2.63–3.15 Å", 0.31], [-4.7, -14.0, -0.1, "14 W at 2.74–3.13 Å", -0.02, "between the dislocations"]]}, "structures_in_PBEsol": {"about": "Of the main states. Atoms are given in Å from the guest, with z along the line, and at the core y normal to {110}. The crystal's nearest neighbours are 2.73 Å apart. A Löwdin charge depends on its basis, and suits only a comparison of the two places.", "clean_core": {"atoms_unlike_the_crystal's_by_common_neighbour_analysis_in_7.73_ang_of_line": {"other": 12}}, "at_the_core": {"ang_from_the_core's_middle": 0.7, "side": "the extra half-plane's (compressed)", "clean_site's_Voronoi_volume_percent_over_the_crystal's": -2.8, "nearest_atoms": "12 W at 2.48–3.02 Å", "ang_off_its_site": 0.09, "host_atoms_that_moved_over_0.3_bonds": 0, "Lowdin_charge_e": 0.21, "moment_added_to_the_cell_muB": 0.0, "atoms": ["Rh 0.00 0.00 0.00", "W 2.47 0.21 0.10", "W -2.47 0.23 -0.09", "W -0.87 -2.15 1.29", "W 0.87 -2.15 -1.28", "W -0.82 0.09 -2.65", "W 0.82 0.08 2.65", "W 0.66 2.39 1.30", "W -0.70 2.39 -1.28", "W 1.64 0.12 -2.45", "W -1.64 0.14 2.45", "W -1.73 -2.10 -1.29", "W 1.73 -2.11 1.30", "W 2.76 2.51 -1.23", "W -2.78 2.52 1.24"]}, "in_the_perfect_crystal": {"nearest_atoms": "14 W at 2.75–3.12 Å", "ang_off_its_site": 0.01, "host_atoms_that_moved_over_0.3_bonds": 0, "Lowdin_charge_e": 0.23, "moment_added_to_the_cell_muB": 0.0, "atoms": ["Rh 0.00 0.00 0.00", "W 0.92 -2.25 -1.30", "W 2.75 0.00 0.00", "W -0.92 -2.25 1.30", "W 0.92 0.00 2.60", "W -0.92 2.25 1.30", "W -2.76 0.00 -0.01", "W -0.92 0.00 -2.60", "W 0.91 2.26 -1.31", "W -1.80 0.00 2.53", "W 1.80 0.01 -2.54", "W 1.80 -2.20 1.27", "W -1.80 -2.20 -1.28", "W 1.80 2.21 1.27", "W -1.80 2.21 -1.28"]}}, "run_times": ["PBEsol relaxation of the host alone in the dipole's cell, with a search for lower electronic states, in our DFT code (609 atoms): 160 s on one H200.", "a search of a defect's sites and shapes, with the learned potential PET-MAD, 2 runs (216 to 609 atoms): 61 to 264 s each on 16 vCPUs (AMD EPYC).", "PBEsol relaxation of the defect in the dipole's cell, with a search for lower electronic states, in our DFT code, 3 runs (609 atoms): 128 to 135 s each on one H100.", "PBEsol relaxation of the defect in the dipole's cell, with a search for lower electronic states, in our DFT code, 3 runs (609 atoms): 136 to 142 s each on one H200.", "PBEsol single point of the host alone in the dipole's cell, on a finer mesh, in our DFT code (609 atoms): 91 s on one H200.", "PBEsol single point of the defect in the dipole's cell, on a finer mesh, in our DFT code (609 atoms): 91 s on one H100.", "PBEsol single point of the defect in the dipole's cell, on a finer mesh, in our DFT code (609 atoms): 92 s on one H200.", "r²SCAN single point of the defect in the dipole's cell, with a search for lower electronic states, in our DFT code (609 atoms): 198 s on one H100.", "r²SCAN single point of the host alone in the dipole's cell, with a search for lower electronic states, in our DFT code (609 atoms): 192 s on one H200.", "RPBE single point of the defect in the dipole's cell, with a search for lower electronic states, in our DFT code (609 atoms): 112 s on one H100.", "RPBE single point of the host alone in the dipole's cell, with a search for lower electronic states, in our DFT code (609 atoms): 109 s on one H200.", "PBEsol relaxation of the host alone in the perfect supercell, with a search for lower electronic states, in our DFT code (216 atoms): 879 s on 8 vCPUs (AMD EPYC).", "PBEsol relaxation of the defect in the perfect supercell, with a search for lower electronic states, in our DFT code (216 atoms): 1,419 s on 8 vCPUs (AMD EPYC).", "PBEsol single point of the host alone in the perfect supercell, on a finer mesh, in our DFT code (216 atoms): 26 s on one H200.", "PBEsol single point of the defect in the perfect supercell, on a finer mesh, in our DFT code (216 atoms): 30 s on one H200.", "r²SCAN single point of the defect in the perfect supercell, with a search for lower electronic states, in our DFT code (216 atoms): 2,882 s on 8 vCPUs (AMD EPYC).", "r²SCAN single point of the host alone in the perfect supercell, with a search for lower electronic states, in our DFT code (216 atoms): 1,447 s on 8 vCPUs (AMD EPYC).", "RPBE single point of the defect in the perfect supercell, with a search for lower electronic states, in our DFT code (216 atoms): 1,606 s on 8 vCPUs (AMD EPYC).", "RPBE single point of the host alone in the perfect supercell, with a search for lower electronic states, in our DFT code (216 atoms): 934 s on 8 vCPUs (AMD EPYC)."]}